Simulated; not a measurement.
{"material": "amorphous Al₆₆Ta₁₄Si₁₃Sc₇ oxide", "family": "silicate, aluminate and oxynitride glasses", "design": {"Al": 66, "Mg": 0, "Sr": 0, "La": 0, "Y": 0, "Sc": 7, "Ta": 14, "Ti": 0, "nitrogen": 0}, "nominal_atomic_percent": {"Al": 24.4, "Ta": 5.18, "Si": 4.81, "Sc": 2.59, "O": 63.03}, "method": "One small cell of this glass, which a learned potential quenched from the melt. r²SCAN in the DFT code relaxed the atoms without spin, in a cell whose volume the potential had set, and HSE06 was run on the result. A gap lies between a cell's highest filled and lowest empty levels at Γ, so tail and defect states count. The formation energy is from the elements' crystals and O₂ and N₂ molecules, with no correction. The quench is many orders of magnitude faster than any real melt's, and the glass has no hydrogen or pores, so a deposited film may be denser or lighter. This composition may crystallise or unmix when it is really melted.", "check_against_measurements": "None of these values has been checked against measurements.", "atoms_in_the_cell": {"Al": 19, "O": 50, "Sc": 2, "Si": 3, "Ta": 5}, "shows_crystalline_order": false, "formation_energy_ev_per_atom": -3.118, "r2scan_gap_ev": 4.167, "hse06_gap_ev": 5.33, "relaxation": {"converged": true, "steps": 6, "energy_change_ev": -0.115, "largest_force_left_ev_per_angstrom": 0.05}, "structure_from_the_learned_potential": {"cubic_cell_side_angstrom": 9.964, "positions_angstrom": {"Al": [[6.033, 8.159, 0.098], [3.587, 9.466, 9.558], [9.547, 5.061, 6.827], [8.588, 7.257, 4.74], [4.494, 1.5, 1.236], [6.608, 3.11, 3.062], [6.617, 6.285, 2.228], [8.972, 1.568, 2.147], [1.275, 8.193, 3.391], [5.682, 8.017, 4.656], [8.221, 5.777, 9.171], [5.289, 5.093, 4.902], [6.442, 9.788, 2.323], [9.9, 7.917, 7.549], [9.348, 5.884, 2.121], [1.922, 1.112, 1.948], [4.133, 1.771, 7.066], [9.894, 3.169, 4.049], [0.882, 8.471, 0.66]], "O": [[3.452, 1.327, 2.897], [8.167, 6.255, 3.388], [7.317, 8.446, 5.027], [1.679, 7.87, 7.239], [6.01, 1.628, 2.255], [2.875, 0.972, 0.49], [5.969, 4.531, 2.279], [9.092, 9.443, 6.914], [8.254, 1.939, 7.76], [6.167, 3.562, 4.729], [0.453, 4.685, 2.83], [4.738, 8.184, 8.77], [2.497, 5.281, 0.436], [9.806, 8.517, 4.382], [2.622, 9.164, 4.359], [5.177, 9.385, 3.629], [9.903, 9.001, 9.213], [8.095, 5.625, 0.935], [8.971, 3.91, 5.555], [6.831, 8.122, 1.738], [5.2, 6.456, 0.916], [7.34, 1.405, 5.514], [0.375, 7.27, 1.82], [1.584, 3.936, 4.73], [8.211, 4.506, 7.912], [5.569, 6.503, 3.83], [8.11, 0.261, 3.035], [7.052, 9.442, 9.193], [3.565, 0.361, 7.975], [2.805, 2.827, 6.892], [9.813, 6.455, 8.705], [5.628, 2.661, 7.309], [1.275, 9.469, 2.088], [4.735, 7.867, 6.133], [5.025, 9.729, 0.832], [0.655, 2.116, 2.501], [4.123, 0.85, 5.527], [9.217, 6.708, 6.266], [8.348, 2.981, 3.012], [1.904, 6.624, 3.905], [3.281, 4.595, 2.832], [9.957, 1.491, 4.863], [4.491, 3.116, 0.506], [3.677, 5.001, 5.555], [6.24, 5.561, 6.362], [6.848, 6.844, 8.826], [8.856, 1.301, 0.452], [3.944, 5.62, 8.216], [2.401, 8.143, 9.853], [1.354, 4.97, 7.1]], "Sc": [[2.078, 6.306, 8.737], [3.054, 9.009, 6.497]], "Si": [[1.905, 5.082, 3.517], [3.827, 0.274, 4.07], [2.451, 4.174, 6.163]], "Ta": [[8.687, 0.185, 5.044], [5.305, 6.672, 7.63], [4.163, 4.835, 1.139], [7.259, 3.104, 6.523], [8.531, 0.408, 8.806]]}}, "structure_relaxed_by_dft": {"cubic_cell_side_angstrom": 9.964, "positions_angstrom": {"Al": [[6.027, 8.135, 0.116], [3.591, 9.454, 9.554], [9.554, 5.055, 6.804], [8.591, 7.268, 4.744], [4.504, 1.511, 1.236], [6.616, 3.116, 3.088], [6.601, 6.269, 2.24], [8.983, 1.566, 2.153], [1.259, 8.194, 3.375], [5.678, 8.027, 4.674], [8.25, 5.762, 9.171], [5.306, 5.092, 4.909], [6.444, 9.795, 2.319], [9.897, 7.921, 7.548], [9.332, 5.884, 2.128], [1.921, 1.106, 1.913], [4.112, 1.76, 7.06], [9.888, 3.189, 4.05], [0.869, 8.445, 0.65]], "O": [[3.446, 1.317, 2.874], [8.158, 6.254, 3.396], [7.311, 8.44, 5.045], [1.676, 7.88, 7.227], [6.021, 1.638, 2.258], [2.887, 0.977, 0.464], [5.959, 4.527, 2.305], [9.088, 9.463, 6.918], [8.21, 1.95, 7.786], [6.191, 3.562, 4.757], [0.45, 4.696, 2.842], [4.743, 8.192, 8.801], [2.504, 5.28, 0.39], [9.807, 8.521, 4.387], [2.616, 9.169, 4.341], [5.174, 9.388, 3.631], [9.884, 8.981, 9.209], [8.102, 5.604, 0.931], [8.989, 3.896, 5.549], [6.843, 8.125, 1.741], [5.216, 6.449, 0.918], [7.353, 1.433, 5.522], [0.376, 7.258, 1.829], [1.604, 3.922, 4.722], [8.223, 4.51, 7.9], [5.555, 6.513, 3.844], [8.104, 0.267, 3.049], [7.041, 9.441, 9.175], [3.562, 0.329, 7.946], [2.776, 2.812, 6.899], [9.843, 6.453, 8.715], [5.601, 2.668, 7.312], [1.26, 9.47, 2.06], [4.713, 7.889, 6.149], [5.048, 9.75, 0.84], [0.665, 2.118, 2.485], [4.101, 0.848, 5.519], [9.204, 6.709, 6.278], [8.354, 2.975, 3.01], [1.896, 6.628, 3.924], [3.267, 4.608, 2.819], [9.962, 1.479, 4.837], [4.491, 3.129, 0.515], [3.691, 4.984, 5.551], [6.239, 5.568, 6.38], [6.871, 6.831, 8.827], [8.859, 1.248, 0.472], [3.992, 5.65, 8.202], [2.395, 8.133, 9.847], [1.367, 4.976, 7.078]], "Sc": [[2.087, 6.303, 8.727], [3.021, 9.017, 6.463]], "Si": [[1.896, 5.092, 3.529], [3.817, 0.279, 4.057], [2.458, 4.162, 6.16]], "Ta": [[8.687, 0.2, 5.042], [5.334, 6.707, 7.629], [4.15, 4.843, 1.138], [7.253, 3.108, 6.573], [8.529, 0.396, 8.811]]}}, "run_times": ["a learned potential's quench at 7 K/ps in LAMMPS, 4 melts to a run, 4 runs (397 to 398 atoms): 3,695 to 3,831 s each on 4 vCPUs (AMD EPYC).", "a learned potential's quench of 6 small cells in LAMMPS (81 atoms): 283 s on 4 vCPUs (AMD EPYC).", "r²SCAN relaxation, 6 runs (79 to 81 atoms): 31 to 58 s each on 16 vCPUs (Intel Xeon).", "r²SCAN single point, 6 runs (79 to 81 atoms): 10 to 15 s each on 16 vCPUs (Intel Xeon).", "HSE06 single point, 6 runs (79 to 81 atoms): 21 to 57 s each on 16 vCPUs (Intel Xeon)."]}